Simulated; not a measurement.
{"material": "P312 SrGeTeO₆(11-22) on Cmc2₁ Ag₅SbS₄(110)", "family": "junctions of semiconductors and insulators", "design": {"substrate": "Ag5SbS4", "film": "SrGeTeO6", "fit": 1}, "method": "One abrupt interface between two stoichiometric slabs in vacuum, at 0 K, with the film strained to the substrate. Indices are on the axes of each space group's standard setting. Each crystal was relaxed beforehand in r²SCAN+rVV10 in VASP. The learned potential PET-MAD ranked its faces and endings, and with D3 chose the arrangement, and but for magnetic metals and some other magnets set the film's thinning and inner displacements and each slab's far face, which DFT holds as they are. r²SCAN+rVV10 in our DFT code (PAW, 480 eV, dipole correction) relaxed up to 6 Å on each side of the interface, and the same atoms of each slab alone, for up to three pairs of endings. The values are those of the pair with the highest work of separation less the cost of its two cuts, which is the potential's less what the bare slabs gain in DFT. Band edges are those of the unstrained bulk crystals in HSE06, plus any spin–orbit shift from r²SCAN in VASP, lined up by the atoms' potentials in each slab's middle, and followed to the interface along any field there.", "check_against_measurements": {"summary": "The valence offsets were compared with published measurements on 103 pairs, whatever face was measured, and the conduction offsets on 40, many of them derived from measured gaps. They were 0.91 and 0.93 eV off (root mean square). Half of the valence offsets were within 0.38 eV, but 19 missed by over 1 eV, and the worst by 3.9 eV. Sorted afterwards, those with a face that is said to be made neutral by a partly filled plane, or with a warning of a field, did no better than predicting no change, and those with a gap of over 6 eV were about 1.2 eV off. The work and the dipole are unchecked. About a fifth of the library was added after this comparison: most of its magnets, ordered alloys and semimetals, every crystal of over 24 atoms, and those with Pr, Nd or a noble gas.", "properties": {"valence offset": {"bar": "missed, with a mean error in a change of 0.92 eV, against a bar of 0.35 and 1.76 for predicting no change", "least_change_taken_as_resolved": "0.95 eV"}, "conduction offset": {"bar": "missed, with a mean error in a change of 0.70 eV, against a bar of 0.35 and 1.42 for predicting no change", "least_change_taken_as_resolved": "0.95 eV"}}}, "warnings": ["Nothing tests how far the two crystals would react in time, or whether this interface could be grown. Other faces, endings or oxygen contents can give very different values."], "caution": "Some of these results are doubtful; see the notes after them.", "substrate": {"formula": "Ag5SbS4", "space_group": "Cmc2_1", "lattice_lengths_A": [7.787, 12.319, 8.581], "face": "(110)", "cells_in_the_ending": 1, "outer_planes_before_relaxing": "Ag, S at 0.6 Å, S at 1.1 Å, Ag at 1.8 Å (the cut goes through a plane of Ag₂, and leaves it partly filled, with Ag)", "on_the_relaxed_bare_face": "each element's outermost atom lies at a depth of 0.0 Å for S, 0.2 Å for Ag and 2.4 Å for Sb", "hse06_gap_eV": 1.48, "r2scan_rvv10_gap_without_spin_orbit_coupling_eV": 1.01, "spin_orbit_coupling_included": true, "bare_ionisation_energy_eV": 6.17, "bare_electron_affinity_eV": 4.69}, "film": {"formula": "SrGeTeO6", "space_group": "P312", "lattice_lengths_A": [5.067, 5.067, 5.397], "face": "(11-22)", "cells_in_the_ending": 1, "outer_planes_before_relaxing": "O, O₂ at 0.8 Å, SrGeTe at 1.2 Å, O₃ at 1.7 Å (the cut goes through a plane of O₃, and leaves it partly filled, with O)", "on_the_relaxed_bare_face": "each element's outermost atom lies at a depth of 0.0 Å for O, 1.2 Å for Sr, 1.2 Å for Te and 1.3 Å for Ge", "note": "The lattice lengths are the unstrained crystal's, and the bare levels the strained film's.", "hse06_gap_eV": 5.25, "r2scan_rvv10_gap_without_spin_orbit_coupling_eV": 4.07, "spin_orbit_coupling_included": true, "bare_ionisation_energy_eV": 8.36, "bare_electron_affinity_eV": 3.11}, "fit": "1 cell of SrGeTeO₆(11-22) on 1 of Ag₅SbS₄(110), with [11-2-3] along [1-10], in 62.5 Å² and 170 atoms; the film is strained by −1.6% and −2.2% in the plane and +1.7% along its normal", "values": {"valence_offset_eV": -2.37, "conduction_offset_eV": 1.39, "work_of_separation_J_per_m2": 0.7, "shortest_distance_across_A": 2.16, "interface_dipole_eV": -0.18, "alignment": "straddling (type I), with the lower conduction edge in Ag₅SbS₄ and the higher valence edge in Ag₅SbS₄"}, "standard_errors": {}, "definitions": {"valence_offset_eV": "The film's valence edge less the substrate's.", "conduction_offset_eV": "The film's conduction edge less the substrate's.", "work_of_separation_J_per_m2": "The energy to part the interface into two relaxed slabs, with the film still strained.", "shortest_distance_across_A": "The shortest distance between an atom of the substrate and one of the film.", "interface_dipole_eV": "How far joining raises the film's levels against the substrate's, from where a common vacuum level puts them."}, "search": ["the learned potential PET-MAD, with D3's dispersion, relaxed 32 placings, and has a work of separation of 0.68 J/m² for this one", "Ag₅SbS₄ ends, before relaxing and in one cell of its face, in Ag, S at 0.6 Å, S at 1.1 Å, Ag at 1.8 Å (the cut goes through a plane of Ag₂, and leaves it partly filled, with Ag)", "SrGeTeO₆ ends, before relaxing and in one cell of its face, in O, O₂ at 0.8 Å, SrGeTe at 1.2 Å, O₃ at 1.7 Å (the cut goes through a plane of O₃, and leaves it partly filled, with O)", "SrGeTeO₆ is chiral, and the search may have laid it in either hand"], "other_endings": [], "bonding": "shortest distance across 2.16 Å (O–Ag, the film's atom first); contacts within 1.17 times their covalent radii and 0.7 Å of both atoms' shortest: O–Ag 4.8 per nm² at 2.16–2.44 Å, Te–S 1.6 per nm² at 2.53 Å, Sr–S 1.6 per nm² at 2.92 Å", "structure": {"cell_A": [[7.287, 0.0, 0.0], [0.0, 8.581, 0.0], [0.0, 0.0, 60.48]], "symbols": "Ag S S Ag Ag Ag Sb Ag S S S S Ag Sb Ag Ag Ag Ag S S S S Ag Ag Ag Ag Sb Ag S S S S Ag Sb Ag Ag Ag Ag S S S S Ag Ag Ag Ag Sb Ag S S S S Ag Sb Ag Ag Ag Ag S S S S Ag Ag Ag Ag Sb Ag S S S S Ag Sb Ag Ag Ag S S Ag O O O Sr Ge Te O O O O O O Sr Ge Te O O O O O O Sr Ge Te O O O O O O Sr Ge Te O O O O O O Sr Ge Te O O O O O O Sr Ge Te O O O O O O Sr Ge Te O O O O O O Sr Ge Te O O O O O O Sr Ge Te O O O O O O Sr Ge Te O O O", "substrate_atoms": 80, "positions_from_the_learned_potential_A": [[4.09, 6.18, 7.24], [1.92, 7.11, 7.0], [6.18, 5.13, 7.54], [2.86, 8.45, 8.69], [6.97, 7.24, 8.67], [1.98, 5.63, 9.07], [5.66, 3.69, 9.41], [2.18, 3.04, 10.61], [7.09, 0.34, 10.51], [4.01, 5.09, 10.63], [3.41, 0.97, 10.72], [0.25, 4.56, 10.77], [5.3, 7.21, 11.05], [1.73, 8.02, 11.77], [5.45, 1.29, 12.37], [0.45, 2.98, 12.81], [3.69, 4.24, 13.02], [6.63, 5.69, 13.13], [1.46, 0.87, 13.75], [4.86, 7.35, 13.77], [5.53, 3.06, 14.18], [1.64, 5.16, 14.2], [3.76, 1.4, 14.82], [6.7, 8.53, 14.93], [2.59, 7.24, 15.25], [5.05, 5.69, 15.64], [1.33, 3.68, 16.14], [5.16, 2.94, 16.88], [2.95, 0.31, 17.17], [7.0, 5.16, 17.25], [6.52, 0.87, 17.28], [3.27, 4.6, 17.37], [1.07, 7.24, 17.65], [4.9, 7.97, 18.39], [1.18, 1.4, 18.89], [3.64, 2.94, 19.28], [6.81, 4.24, 19.6], [2.47, 5.69, 19.71], [4.59, 0.87, 20.33], [0.7, 7.35, 20.35], [1.37, 3.06, 20.77], [4.77, 5.16, 20.78], [6.88, 1.4, 21.4], [2.54, 8.53, 21.51], [5.71, 7.24, 21.83], [0.89, 5.69, 22.22], [4.46, 3.68, 22.72], [1.0, 2.94, 23.46], [6.08, 0.31, 23.75], [2.84, 5.16, 23.83], [2.35, 0.87, 23.86], [6.4, 4.6, 23.95], [4.2, 7.24, 24.24], [0.74, 7.97, 24.98], [4.31, 1.4, 25.48], [6.77, 2.94, 25.86], [2.65, 4.24, 26.19], [5.6, 5.69, 26.29], [0.43, 0.87, 26.91], [3.83, 7.35, 26.93], [4.49, 3.06, 27.35], [0.61, 5.16, 27.36], [2.72, 1.4, 27.99], [5.65, 8.56, 28.05], [1.65, 7.19, 28.33], [4.22, 5.75, 28.85], [0.42, 3.75, 29.39], [4.13, 3.0, 30.11], [1.84, 0.28, 30.21], [6.02, 5.17, 30.62], [5.48, 0.86, 30.42], [2.33, 4.78, 30.52], [7.21, 7.3, 30.56], [3.77, 8.03, 31.49], [0.16, 1.13, 32.15], [2.31, 3.16, 32.35], [6.09, 5.63, 33.02], [3.23, 1.04, 33.2], [0.17, 3.31, 33.7], [5.12, 2.64, 33.1], [0.9, 4.32, 53.48], [2.74, 6.38, 52.84], [2.75, 2.34, 52.75], [4.41, 4.17, 52.28], [1.21, 2.92, 52.21], [1.11, 5.76, 52.23], [6.61, 2.77, 52.06], [6.48, 5.95, 52.04], [6.09, 0.06, 51.76], [1.58, 4.35, 51.04], [1.13, 1.63, 50.83], [1.05, 7.16, 50.91], [3.07, 0.14, 51.23], [6.46, 7.24, 50.58], [6.51, 1.5, 50.56], [4.61, 7.02, 50.22], [4.62, 1.8, 50.23], [4.41, 4.36, 49.89], [6.73, 0.04, 49.33], [6.62, 6.0, 49.18], [6.6, 2.77, 49.11], [1.07, 4.37, 48.55], [4.76, 2.94, 48.7], [4.75, 5.83, 48.7], [2.93, 2.81, 48.27], [2.9, 5.98, 48.21], [2.68, 0.08, 48.01], [5.15, 4.36, 47.51], [4.91, 1.73, 47.27], [4.89, 7.12, 47.27], [6.7, 0.11, 46.82], [3.06, 7.25, 46.82], [3.06, 1.54, 46.82], [1.22, 7.12, 46.36], [1.2, 1.73, 46.36], [0.96, 4.36, 46.12], [3.44, 0.07, 45.63], [3.2, 6.02, 45.39], [3.18, 2.83, 45.39], [4.99, 4.4, 44.94], [1.35, 2.96, 44.94], [1.35, 5.83, 44.94], [6.8, 2.83, 44.49], [6.78, 6.02, 44.49], [6.54, 0.07, 44.24], [1.74, 4.36, 43.75], [1.5, 1.73, 43.51], [1.48, 7.12, 43.52], [3.29, 0.11, 43.06], [6.93, 7.25, 43.06], [6.93, 1.54, 43.06], [5.09, 7.12, 42.61], [5.07, 1.73, 42.61], [4.83, 4.36, 42.37], [0.03, 0.07, 41.88], [7.08, 6.02, 41.63], [7.06, 2.83, 41.64], [1.58, 4.4, 41.18], [5.22, 2.96, 41.18], [5.22, 5.83, 41.18], [3.39, 2.83, 40.73], [3.37, 6.02, 40.73], [3.12, 0.07, 40.49], [5.59, 4.37, 39.97], [5.38, 1.71, 39.79], [5.35, 7.08, 39.72], [7.18, 0.09, 39.34], [3.52, 7.24, 39.29], [3.51, 1.54, 39.32], [1.7, 7.08, 38.82], [1.65, 1.73, 38.87], [1.53, 4.38, 38.63], [3.92, 0.09, 38.15], [3.69, 6.13, 37.73], [3.66, 2.75, 37.84], [5.36, 4.36, 37.25], [1.83, 2.93, 37.41], [1.8, 5.8, 37.37], [7.27, 2.86, 37.08], [7.2, 6.0, 37.06], [6.82, 0.1, 36.78], [2.24, 4.34, 36.22], [1.86, 1.62, 36.04], [1.78, 7.05, 35.83], [3.97, 8.47, 35.79], [7.23, 7.3, 35.66], [7.23, 1.64, 35.58], [5.78, 6.63, 34.92], [5.38, 1.95, 35.44], [0.17, 0.13, 34.36]], "relaxed_positions_A": [[4.09, 6.18, 7.24], [1.92, 7.11, 7.0], [6.18, 5.13, 7.54], [2.86, 8.45, 8.69], [6.97, 7.24, 8.67], [1.98, 5.63, 9.07], [5.66, 3.69, 9.41], [2.18, 3.04, 10.61], [7.09, 0.34, 10.51], [4.01, 5.09, 10.63], [3.41, 0.97, 10.72], [0.25, 4.56, 10.77], [5.3, 7.21, 11.05], [1.73, 8.02, 11.77], [5.45, 1.29, 12.37], [0.45, 2.98, 12.81], [3.69, 4.24, 13.02], [6.63, 5.69, 13.13], [1.46, 0.87, 13.75], [4.86, 7.35, 13.77], [5.53, 3.06, 14.18], [1.64, 5.16, 14.2], [3.76, 1.4, 14.82], [6.7, 8.53, 14.93], [2.59, 7.24, 15.25], [5.05, 5.69, 15.64], [1.33, 3.68, 16.14], [5.16, 2.94, 16.88], [2.95, 0.31, 17.17], [7.0, 5.16, 17.25], [6.52, 0.87, 17.28], [3.27, 4.6, 17.37], [1.07, 7.24, 17.65], [4.9, 7.97, 18.39], [1.18, 1.4, 18.89], [3.64, 2.94, 19.28], [6.81, 4.24, 19.6], [2.47, 5.69, 19.71], [4.59, 0.87, 20.33], [0.7, 7.35, 20.35], [1.37, 3.06, 20.77], [4.77, 5.16, 20.78], [6.88, 1.4, 21.4], [2.54, 8.53, 21.51], [5.71, 7.24, 21.83], [0.89, 5.69, 22.22], [4.46, 3.68, 22.72], [1.0, 2.94, 23.46], [6.08, 0.31, 23.75], [2.84, 5.16, 23.83], [2.35, 0.87, 23.86], [6.4, 4.6, 23.95], [4.2, 7.24, 24.24], [0.74, 7.97, 24.98], [4.31, 1.4, 25.48], [6.77, 2.94, 25.86], [2.65, 4.24, 26.19], [5.6, 5.69, 26.29], [0.43, 0.87, 26.91], [3.83, 7.35, 26.93], [4.49, 3.06, 27.35], [0.61, 5.16, 27.36], [2.72, 1.4, 27.99], [5.66, 8.56, 28.05], [1.63, 7.2, 28.32], [4.18, 5.72, 28.83], [0.42, 3.75, 29.39], [4.15, 3.0, 30.13], [1.84, 0.27, 30.22], [6.01, 5.16, 30.6], [5.46, 0.84, 30.43], [2.33, 4.78, 30.5], [7.2, 7.29, 30.56], [3.77, 8.02, 31.52], [0.17, 1.09, 32.18], [2.33, 3.15, 32.35], [6.1, 5.65, 33.0], [3.22, 1.02, 33.22], [0.17, 3.29, 33.68], [5.1, 2.66, 33.12], [0.89, 4.33, 53.47], [2.73, 6.38, 52.83], [2.74, 2.35, 52.74], [4.4, 4.18, 52.27], [1.21, 2.92, 52.2], [1.1, 5.77, 52.22], [6.6, 2.77, 52.05], [6.47, 5.96, 52.03], [6.08, 0.06, 51.75], [1.57, 4.36, 51.03], [1.12, 1.63, 50.82], [1.04, 7.16, 50.9], [3.07, 0.14, 51.22], [6.46, 7.24, 50.57], [6.51, 1.51, 50.55], [4.6, 7.02, 50.21], [4.62, 1.81, 50.22], [4.4, 4.37, 49.88], [6.72, 0.05, 49.32], [6.61, 6.0, 49.17], [6.59, 2.77, 49.1], [1.06, 4.38, 48.54], [4.75, 2.94, 48.69], [4.74, 5.84, 48.69], [2.93, 2.81, 48.26], [2.89, 5.99, 48.2], [2.68, 0.08, 48.0], [5.14, 4.36, 47.5], [4.9, 1.74, 47.26], [4.88, 7.12, 47.26], [6.69, 0.12, 46.81], [3.05, 7.25, 46.81], [3.05, 1.54, 46.81], [1.21, 7.12, 46.35], [1.19, 1.74, 46.35], [0.95, 4.36, 46.11], [3.44, 0.07, 45.62], [3.19, 6.03, 45.38], [3.18, 2.83, 45.38], [4.99, 4.41, 44.93], [1.34, 2.96, 44.93], [1.34, 5.83, 44.93], [6.79, 2.83, 44.48], [6.77, 6.03, 44.48], [6.53, 0.07, 44.24], [1.73, 4.36, 43.74], [1.49, 1.74, 43.5], [1.47, 7.12, 43.51], [3.28, 0.12, 43.05], [6.92, 7.25, 43.05], [6.92, 1.54, 43.05], [5.09, 7.12, 42.6], [5.07, 1.74, 42.6], [4.82, 4.36, 42.36], [0.02, 0.07, 41.87], [7.07, 6.03, 41.62], [7.05, 2.83, 41.63], [1.57, 4.41, 41.17], [5.22, 2.96, 41.17], [5.21, 5.83, 41.17], [3.38, 2.83, 40.72], [3.36, 6.03, 40.72], [3.12, 0.07, 40.48], [5.59, 4.38, 39.97], [5.37, 1.72, 39.78], [5.34, 7.07, 39.71], [7.17, 0.1, 39.33], [3.51, 7.24, 39.29], [3.51, 1.55, 39.32], [1.7, 7.08, 38.81], [1.66, 1.74, 38.87], [1.53, 4.38, 38.62], [3.92, 0.09, 38.15], [3.68, 6.14, 37.72], [3.66, 2.74, 37.84], [5.36, 4.36, 37.25], [1.83, 2.93, 37.41], [1.8, 5.8, 37.37], [7.28, 2.86, 37.08], [7.21, 6.01, 37.06], [6.83, 0.1, 36.77], [2.24, 4.34, 36.22], [1.85, 1.62, 36.04], [1.79, 7.04, 35.83], [3.98, 8.46, 35.8], [7.24, 7.3, 35.65], [7.23, 1.64, 35.59], [5.8, 6.62, 34.91], [5.39, 1.95, 35.45], [0.18, 0.14, 34.36]], "largest_force_eV_per_A": 0.023}, "notes_on_the_results": {"warnings": ["Ag₅SbS₄'s bare levels, and so the dipole, are those of its partly filled plane, and may be far from a real surface's. So may the line-up, where the crystals hardly bond.", "In the slab of SrGeTeO₆, the elements' potentials have shifted from the bulk's by amounts that differ by 0.31 eV, and their mean places its edges.", "SrGeTeO₆'s bare levels, and so the dipole, are those of its partly filled plane, and may be far from a real surface's. So may the line-up, where the crystals hardly bond.", "The joined cell has rearranged, moving an atom of Ag in Ag₅SbS₄ by 2.1 Å, and another search could end elsewhere."]}, "run_times": ["structure search with the learned potential PET-MAD and D3 (170 atoms): 459 s on 16 vCPUs (AMD EPYC).", "r²SCAN+rVV10 potentials and edges of a bulk crystal in our DFT code, 2 runs (9 to 20 atoms): 5 to 12 s each on 16 vCPUs (AMD EPYC).", "HSE06 band edges of a bulk crystal in our DFT code (20 atoms): 11 s on 60 vCPUs (AMD EPYC).", "HSE06 band edges of a bulk crystal in our DFT code (9 atoms): 10 s on 16 vCPUs (AMD EPYC).", "r²SCAN+rVV10 relaxation of a slab in our DFT code, 3 runs (80 to 170 atoms): 56 to 235 s each on 16 vCPUs (AMD EPYC, Intel Xeon).", "r²SCAN+rVV10 single point of a slab in our DFT code, 3 runs (80 to 170 atoms): 57 to 539 s each on 16 vCPUs (AMD EPYC, Intel Xeon)."]}